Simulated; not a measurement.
{"series": "Adsorption of water and the alcohols, ROH, on bare amorphous Al₂O₃", "what_changes": "the group R", "about": "These values are gathered from the members' own records, and the series may have further members that aren't given here. A pair of members is compared in the methods that have both. The methods disagree on it if two put it in opposite orders, each by more than any stated margin, and it's otherwise too close to tell if one is within that margin. Signs are counted likewise. A percentage is null where the mean size is within the margin. Agreement between methods doesn't show that they're right.", "quantities": [{"quantity": "adsorption energy, in eV", "methods_and_checks": ["Plane-wave PAW DFT, with one adsorbate in a periodic slab's cell. A learned potential proposed the poses, r²SCAN+rVV10 relaxed the best, and the other functionals took its lowest structure, which they relaxed again on metals and left as it was elsewhere, so another form may be lower in them. Each value is for the lowest structure found in which the adsorbate stays whole, counted from the clean slab and the free adsorbate, and is negative for binding. A member that reacted in every start, or in effect in its lowest structure, is missing. Reactions weren't searched for and no barrier was calculated, so a member with no remark on a lower product may be only metastable too. Members can also differ in their cell, as each one's coverage shows, and unlike surfaces in their slab's thickness and in how fully they're ended."], "members": [{"member": "H2O", "note": "0.9 per nm²; O bonded to the surface's Al at 1.99 Å, hydrogen-bonded; the search also met a lower product of a reaction, at -2.18 eV in r²SCAN+rVV10; its class is unchecked against measurements. ", "rev-vdW-DF2": -1.19, "RPBE-D3": -1.12, "HSE06-D3": -1.24, "ωB97M-V": -1.31}, {"member": "MeOH", "note": "0.9 per nm²; O bonded to the surface's Al at 1.93 Å; the search also met a lower product of a reaction, at -2.21 eV in r²SCAN+rVV10; its class is unchecked against measurements. ", "r²SCAN+rVV10": -1.51, "rev-vdW-DF2": -1.35, "RPBE-D3": -1.23, "HSE06-D3": -1.42, "ωB97M-V": -1.5}, {"member": "EtOH", "note": "0.9 per nm²; O bonded to the surface's Al at 1.91 Å; the search also met a lower product of a reaction, at -2.26 eV in r²SCAN+rVV10; its class is unchecked against measurements. ", "r²SCAN+rVV10": -1.58, "rev-vdW-DF2": -1.43, "RPBE-D3": -1.35, "HSE06-D3": -1.53, "ωB97M-V": -1.56}]}]}